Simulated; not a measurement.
{"material": "P6₃/mmc Ta₂AlC(0001) on Pm-3m BaSnO₃(110)", "family": "metals on semiconductors and insulators", "design": {"substrate": "BaSnO3", "film": "Ta2AlC", "fit": 1}, "method": "One abrupt interface between two stoichiometric slabs in vacuum, at 0 K, with the film strained to the substrate. Indices are on the axes of each space group's standard setting. Each crystal was relaxed beforehand in r²SCAN+rVV10 in VASP. The learned potential PET-MAD ranked its faces and endings, and with D3 chose the arrangement, and but for magnetic metals and some other magnets set the film's thinning and inner displacements and each slab's far face, which DFT holds as they are. r²SCAN+rVV10 in our DFT code (PAW, 480 eV, dipole correction) relaxed up to 6 Å on each side of the interface, and the same atoms of each slab alone, for up to three pairs of endings. The values are those of the pair with the highest work of separation less the cost of its two cuts, which is the potential's less what the bare slabs gain in DFT. Band edges are those of the unstrained bulk crystals in HSE06, plus any spin–orbit shift from r²SCAN in VASP, lined up by the atoms' potentials in each slab's middle, and followed to the interface along any field there.", "check_against_measurements": {"summary": "The barriers were compared with published measurements on 249 pairs, whatever face was measured and with a pair's two barriers related by its measured gap, and were 0.45 eV off for electrons and 0.53 for holes (root mean square), with the largest misses on wide gaps. Their differences between two substrates under one metal beat predicting none, though for electrons only narrowly without the gaps of over 5 eV, but those between two metals on one substrate didn't: they were 0.44 eV off against 0.38, though 70% of those measured at 0.2 eV or more had the right sign. The works were compared with those of 62 pairs, mostly from liquid drops on ceramics or glass and then raised by 28% (the median by which the solid metals' calculated surface energies exceed their liquids' measured surface tensions), and were 0.76 J/m² too high on average, most of all on nitrides, SiC and diamond, and their differences were worse than predicting none (1.04 against 0.54 J/m²). The dipole is unchecked. Where two metals' barriers were calculated to differ by 0.65 eV or more, the measured difference was typically a third of that, so a ranking of metals is the calculation's, and may not hold in real contacts. The 25 electron barriers that were calculated at 0.6 eV or less, with 1.5 eV or more for holes, were 0.5 eV too low on average. About a fifth of the library was added after this comparison: most of its magnets, ordered alloys and semimetals, every crystal of over 24 atoms, and those with Pr, Nd or a noble gas. Eleven electron barriers with those metals, seven of them Cr's, were then 0.77 eV off, or 0.43 without Cr on BN, which was 2.2 eV too low. Three more were stopped unfinished.", "properties": {"electron barrier": {"bar": "missed, with an error in a change of substrate of 0.63 eV, against a bar of 0.40 and 1.31 for predicting no change", "least_change_taken_as_resolved": "0.65 eV"}, "hole barrier": {"bar": "missed, with an error in a change of substrate of 0.80 eV, against a bar of 0.40 and 1.71 for predicting no change", "least_change_taken_as_resolved": "0.8 eV"}}, "failed": {"a barrier's change between two metals on one substrate": "an error of 0.44 eV, against a bar of 0.40 and 0.38 for predicting no change", "work of separation": "an error in a change of 1.04 J/m², against a bar of 0.45 and 0.54 for predicting no change"}}, "warnings": ["Nothing tests whether the two crystals would react, or whether this interface could be grown. Other faces, endings or oxygen contents can give very different values."], "caution": "Some of these results are doubtful; see the notes after them.", "substrate": {"formula": "BaSnO3", "space_group": "Pm-3m", "lattice_lengths_A": [4.123, 4.123, 4.123], "face": "(110)", "cells_in_the_ending": 1, "outer_planes_before_relaxing": "O, BaSnO at 1.5 Å, O₂ at 2.9 Å", "hse06_gap_eV": 2.58, "r2scan_rvv10_gap_without_spin_orbit_coupling_eV": 1.63, "spin_orbit_coupling_included": true, "bare_ionisation_energy_eV": 7.67, "bare_electron_affinity_eV": 5.08}, "film": {"formula": "Ta2AlC", "space_group": "P6_3/mmc", "lattice_lengths_A": [3.068, 3.068, 13.912], "face": "(0001)", "cells_in_the_ending": 1, "outer_planes_before_relaxing": "Ta, C at 1.3 Å, Ta at 2.5 Å", "note": "The lattice lengths are the unstrained crystal's, and the bare levels the strained film's.", "bare_work_function_eV": 5.13}, "fit": "12 cells of Ta₂AlC(0001) on 4 of BaSnO₃(110), with [11-20] along [1-10], in 96.2 Å² and 236 atoms; the film is strained by +3.5% and −5.0% in the plane and +0.9% along its normal", "values": {"electron_barrier_eV": -0.79, "hole_barrier_eV": 3.38, "work_of_separation_J_per_m2": 3.56, "shortest_distance_across_A": 1.97, "interface_dipole_eV": 0.84}, "standard_errors": {"electron_barrier_eV": 0.79, "hole_barrier_eV": 0.79, "interface_dipole_eV": 0.79}, "definitions": {"electron_barrier_eV": "The substrate's conduction edge less the Fermi level.", "hole_barrier_eV": "The Fermi level less the substrate's valence edge.", "work_of_separation_J_per_m2": "The energy to part the interface into two relaxed slabs, with the film still strained.", "shortest_distance_across_A": "The shortest distance between an atom of the substrate and one of the film.", "interface_dipole_eV": "How far joining raises the film's levels against the substrate's, from where a common vacuum level puts them.", "standard_errors": "Rough allowances for tied endings, a field in a slab, charge in r²SCAN's bands or a semimetal's gap on the k-mesh. They aren't statistical, and leave out the method's own error."}, "search": ["the learned potential PET-MAD, with D3's dispersion, relaxed 32 placings of 2 pairs of endings, and has a work of separation of 3.89 J/m² for this one", "BaSnO₃ ends, before relaxing and in one cell of its face, in O, BaSnO at 1.5 Å, O₂ at 2.9 Å", "Ta₂AlC ends, before relaxing and in one cell of its face, in Ta, C at 1.3 Å, Ta at 2.5 Å"], "other_endings": ["in the same DFT with Ta₂AlC ending in Al, Ta at 2.2 Å, which ranks 1.02 J/m² behind: electron barrier −0.65 eV, hole barrier 3.23 eV, dipole −0.05 eV and work of separation 2.65 J/m² (its joined cell's furthest atom, of O, moved 1.14 Å; less sure, for charge in r²SCAN's own bands, a negative barrier and a rearranged bare slab)"], "bonding": "shortest distance across 1.97 Å (Ta–O, the film's atom first); contacts within 1.17 times their covalent radii and 0.7 Å of both atoms' shortest: Ta–O 16.6 per nm² at 1.97–2.25 Å", "structure": {"cell_A": [[0.0, 5.831, 0.0], [-16.493, 0.0, 0.0], [0.0, 0.0, 48.0]], "symbols": "O Ba Sn O O O Ba Sn O O O Ba Sn O O O Ba Sn O O O Ba Sn O O O Ba Sn O O O Ba Sn O O O Ba Sn O O O Ba Sn O O O Ba Sn O O O Ba Sn O O O Ba Sn O O O Ba Sn O O O Ba Sn O O O Ba Sn O O O Ba Sn O O O Ba Sn O O O Ba Sn O O O Ba Sn O O O Ba Sn O O O Ba Sn O O O Ba Sn O O O Ba Sn O O O Ba Sn O O O Ba Sn O O O Ba Sn O O O Ba Sn O O O Ba Sn O O Al Ta C Ta Al Ta C Ta Al Ta C Ta Al Ta C Ta Al Ta C Ta Al Ta C Ta Al Ta C Ta Al Ta C Ta Al Ta C Ta Al Ta C Ta Al Ta C Ta Al Ta C Ta Al Ta C Ta Al Ta C Ta Al Ta C Ta Al Ta C Ta Al Ta C Ta Al Ta C Ta Al Ta C Ta Al Ta C Ta Al Ta C Ta Al Ta C Ta Al Ta C Ta Al Ta C Ta", "substrate_atoms": 140, "positions_from_the_learned_potential_A": [[-10.31, 4.47, 7.21], [-12.37, 5.68, 8.22], [-10.31, 2.97, 8.46], [-12.37, 2.62, 8.37], [-10.31, 1.3, 9.66], [-10.31, 4.23, 10.03], [-12.37, 2.89, 11.34], [-10.31, 5.83, 11.3], [-12.37, 0.02, 11.29], [-10.31, 4.37, 12.77], [-10.31, 1.46, 12.77], [-12.37, 0.0, 14.22], [-10.31, 2.92, 14.22], [-12.37, 2.92, 14.22], [-10.31, 1.46, 15.68], [-10.31, 4.37, 15.68], [-12.37, 2.92, 17.14], [-10.31, 0.0, 17.14], [-12.37, 0.0, 17.14], [-10.31, 4.37, 18.6], [-10.31, 1.46, 18.6], [-12.37, 0.0, 20.05], [-10.31, 2.92, 20.05], [-12.37, 2.92, 20.05], [-10.31, 1.46, 21.51], [-10.31, 4.37, 21.51], [-12.38, 2.9, 22.85], [-10.35, 5.83, 22.93], [-12.38, 0.01, 22.91], [-10.48, 4.39, 24.49], [-10.49, 1.4, 24.47], [-12.37, 5.79, 25.75], [-10.25, 2.88, 25.92], [-12.16, 3.95, 27.74], [-9.48, 5.28, 27.69], [-6.18, 4.47, 7.21], [-8.25, 5.68, 8.22], [-6.18, 2.97, 8.46], [-8.25, 2.62, 8.37], [-6.18, 1.3, 9.66], [-6.19, 4.23, 10.03], [-8.25, 2.89, 11.34], [-6.19, 5.83, 11.3], [-8.25, 0.02, 11.29], [-6.18, 4.37, 12.77], [-6.18, 1.46, 12.77], [-8.25, 0.0, 14.22], [-6.18, 2.92, 14.22], [-8.25, 2.92, 14.22], [-6.18, 1.46, 15.68], [-6.18, 4.37, 15.68], [-8.25, 2.92, 17.14], [-6.18, 0.0, 17.14], [-8.25, 0.0, 17.14], [-6.18, 4.37, 18.6], [-6.18, 1.46, 18.6], [-8.25, 0.0, 20.05], [-6.18, 2.92, 20.05], [-8.25, 2.92, 20.05], [-6.18, 1.46, 21.51], [-6.18, 4.37, 21.51], [-8.24, 2.94, 22.82], [-6.17, 0.02, 22.95], [-8.25, 0.02, 22.99], [-6.12, 4.46, 24.55], [-6.03, 1.56, 24.57], [-8.23, 0.1, 25.6], [-6.43, 3.04, 26.07], [-8.34, 2.87, 25.4], [-6.55, 0.74, 27.66], [-2.06, 4.47, 7.21], [-4.12, 5.68, 8.22], [-2.06, 2.97, 8.46], [-4.12, 2.62, 8.37], [-2.06, 1.3, 9.66], [-2.07, 4.23, 10.03], [-4.13, 2.89, 11.34], [-2.06, 5.83, 11.3], [-4.12, 0.02, 11.29], [-2.06, 4.37, 12.77], [-2.06, 1.46, 12.77], [-4.12, 0.0, 14.22], [-2.06, 2.92, 14.22], [-4.12, 2.92, 14.22], [-2.06, 1.46, 15.68], [-2.06, 4.37, 15.68], [-4.12, 2.92, 17.14], [-2.06, 0.0, 17.14], [-4.12, 0.0, 17.14], [-2.06, 4.37, 18.6], [-2.06, 1.46, 18.6], [-4.12, 0.0, 20.05], [-2.06, 2.92, 20.05], [-4.12, 2.92, 20.05], [-2.06, 1.46, 21.51], [-2.06, 4.37, 21.51], [-4.12, 2.93, 22.92], [-2.07, 0.0, 22.96], [-4.12, 0.01, 22.98], [-2.18, 4.39, 24.59], [-2.1, 1.46, 24.52], [-4.17, 0.05, 25.72], [-1.84, 2.94, 26.07], [-4.44, 3.48, 26.93], [-3.04, 0.74, 27.91], [-14.43, 4.47, 7.21], [-16.49, 5.68, 8.22], [-14.43, 2.97, 8.46], [-16.49, 2.62, 8.37], [-14.43, 1.3, 9.66], [-14.43, 4.23, 10.03], [-0.0, 2.89, 11.34], [-14.43, 5.83, 11.3], [-0.0, 0.02, 11.29], [-14.43, 4.37, 12.77], [-14.43, 1.46, 12.77], [0.0, 0.0, 14.22], [-14.43, 2.92, 14.22], [0.0, 2.92, 14.22], [-14.43, 1.46, 15.68], [-14.43, 4.37, 15.68], [0.0, 2.92, 17.14], [-14.43, 0.0, 17.14], [0.0, 0.0, 17.14], [-14.43, 4.37, 18.6], [-14.43, 1.46, 18.6], [0.0, 0.0, 20.05], [-14.43, 2.92, 20.05], [0.0, 2.92, 20.05], [-14.43, 1.46, 21.51], [-14.43, 4.37, 21.51], [-16.48, 2.9, 22.89], [-14.41, 5.81, 22.94], [-16.49, 5.79, 23.04], [-14.23, 4.35, 24.51], [-14.37, 1.37, 24.49], [-16.47, 5.82, 25.7], [-14.4, 2.83, 26.0], [-16.36, 3.09, 25.59], [-14.8, 5.24, 27.7], [-2.95, 3.75, 40.79], [-2.02, 2.29, 38.55], [-1.08, 3.75, 37.29], [-2.89, 3.75, 36.01], [-1.92, 2.29, 33.78], [-2.91, 3.72, 31.49], [-1.05, 3.74, 30.29], [-1.93, 2.28, 28.91], [-5.7, 5.21, 40.79], [-4.77, 3.75, 38.55], [-3.83, 5.21, 37.29], [-5.64, 5.21, 36.01], [-4.67, 3.75, 33.78], [-5.65, 5.18, 31.53], [-3.85, 5.17, 30.23], [-4.79, 3.68, 28.84], [-2.95, 0.83, 40.79], [-2.02, 5.21, 38.55], [-1.08, 0.84, 37.29], [-2.89, 0.84, 36.01], [-1.92, 5.21, 33.78], [-2.91, 0.84, 31.53], [-1.07, 0.83, 30.26], [-2.01, 5.22, 29.05], [-5.7, 2.29, 40.79], [-4.77, 0.84, 38.55], [-3.83, 2.29, 37.29], [-5.64, 2.3, 36.01], [-4.67, 0.84, 33.78], [-5.64, 2.28, 31.51], [-3.82, 2.27, 30.17], [-4.89, 0.76, 29.07], [-8.45, 3.75, 40.79], [-7.52, 2.29, 38.55], [-6.57, 3.75, 37.29], [-8.39, 3.75, 36.01], [-7.42, 2.29, 33.78], [-8.4, 3.74, 31.55], [-6.61, 3.73, 30.24], [-7.47, 2.26, 28.97], [-11.2, 5.21, 40.79], [-10.27, 3.75, 38.55], [-9.32, 5.21, 37.29], [-11.14, 5.21, 36.01], [-10.17, 3.75, 33.78], [-11.15, 5.24, 31.57], [-9.37, 5.2, 30.29], [-10.35, 3.78, 28.91], [-8.45, 0.83, 40.79], [-7.52, 5.21, 38.55], [-6.57, 0.84, 37.29], [-8.39, 0.84, 36.01], [-7.42, 5.21, 33.78], [-8.42, 0.85, 31.56], [-6.68, 0.81, 30.31], [-7.6, 5.19, 28.96], [-11.2, 2.29, 40.79], [-10.27, 0.84, 38.55], [-9.32, 2.29, 37.29], [-11.14, 2.3, 36.01], [-10.17, 0.84, 33.78], [-11.13, 2.32, 31.56], [-9.34, 2.32, 30.23], [-10.25, 0.85, 29.02], [-13.95, 3.75, 40.79], [-13.02, 2.29, 38.55], [-12.07, 3.75, 37.29], [-13.89, 3.75, 36.01], [-12.92, 2.29, 33.78], [-13.89, 3.76, 31.58], [-12.09, 3.77, 30.32], [-12.97, 2.36, 28.95], [-0.2, 5.21, 40.79], [-15.76, 3.75, 38.55], [-14.82, 5.21, 37.29], [-0.14, 5.21, 36.01], [-15.67, 3.75, 33.78], [-0.17, 5.21, 31.57], [-14.86, 5.23, 30.36], [-15.75, 3.8, 29.0], [-13.95, 0.83, 40.79], [-13.02, 5.21, 38.55], [-12.07, 0.84, 37.29], [-13.89, 0.84, 36.01], [-12.92, 5.21, 33.78], [-13.88, 0.88, 31.58], [-12.09, 0.88, 30.28], [-13.09, 5.25, 29.06], [-0.2, 2.29, 40.79], [-15.76, 0.84, 38.55], [-14.82, 2.29, 37.29], [-0.14, 2.3, 36.01], [-15.67, 0.84, 33.78], [-0.16, 2.3, 31.55], [-14.81, 2.33, 30.27], [-15.7, 0.84, 29.04]], "relaxed_positions_A": [[-10.31, 4.47, 7.21], [-12.37, 5.68, 8.22], [-10.31, 2.97, 8.46], [-12.37, 2.62, 8.37], [-10.31, 1.3, 9.66], [-10.31, 4.23, 10.03], [-12.37, 2.89, 11.34], [-10.31, 5.83, 11.3], [-12.37, 0.02, 11.29], [-10.31, 4.37, 12.77], [-10.31, 1.46, 12.77], [-12.37, 0.0, 14.22], [-10.31, 2.92, 14.22], [-12.37, 2.92, 14.22], [-10.31, 1.46, 15.68], [-10.31, 4.37, 15.68], [-12.37, 2.92, 17.14], [-10.31, 0.0, 17.14], [-12.37, 0.0, 17.14], [-10.31, 4.37, 18.6], [-10.31, 1.46, 18.6], [-12.37, 0.0, 20.05], [-10.31, 2.92, 20.05], [-12.37, 2.92, 20.05], [-10.31, 1.46, 21.51], [-10.31, 4.37, 21.51], [-12.37, 2.91, 22.89], [-10.34, 5.82, 22.93], [-12.38, 0.01, 22.86], [-10.45, 4.4, 24.44], [-10.46, 1.39, 24.43], [-12.35, 5.78, 25.75], [-10.35, 2.87, 25.93], [-12.13, 3.98, 27.84], [-9.48, 5.27, 27.75], [-6.18, 4.47, 7.21], [-8.25, 5.68, 8.22], [-6.18, 2.97, 8.46], [-8.25, 2.62, 8.37], [-6.18, 1.3, 9.66], [-6.19, 4.23, 10.03], [-8.25, 2.89, 11.34], [-6.19, 5.83, 11.3], [-8.25, 0.02, 11.29], [-6.18, 4.37, 12.77], [-6.18, 1.46, 12.77], [-8.25, 0.0, 14.22], [-6.18, 2.92, 14.22], [-8.25, 2.92, 14.22], [-6.18, 1.46, 15.68], [-6.18, 4.37, 15.68], [-8.25, 2.92, 17.14], [-6.18, 0.0, 17.14], [-8.25, 0.0, 17.14], [-6.18, 4.37, 18.6], [-6.18, 1.46, 18.6], [-8.25, 0.0, 20.05], [-6.18, 2.92, 20.05], [-8.25, 2.92, 20.05], [-6.18, 1.46, 21.51], [-6.18, 4.37, 21.51], [-8.25, 2.94, 22.89], [-6.17, 0.02, 22.98], [-8.24, 0.02, 22.97], [-6.14, 4.45, 24.58], [-6.04, 1.56, 24.6], [-8.27, 0.09, 25.62], [-6.45, 3.03, 26.12], [-8.39, 2.88, 25.46], [-6.61, 0.72, 27.69], [-2.06, 4.47, 7.21], [-4.12, 5.68, 8.22], [-2.06, 2.97, 8.46], [-4.12, 2.62, 8.37], [-2.06, 1.3, 9.66], [-2.07, 4.23, 10.03], [-4.13, 2.89, 11.34], [-2.06, 5.83, 11.3], [-4.12, 0.02, 11.29], [-2.06, 4.37, 12.77], [-2.06, 1.46, 12.77], [-4.12, 0.0, 14.22], [-2.06, 2.92, 14.22], [-4.12, 2.92, 14.22], [-2.06, 1.46, 15.68], [-2.06, 4.37, 15.68], [-4.12, 2.92, 17.14], [-2.06, 0.0, 17.14], [-4.12, 0.0, 17.14], [-2.06, 4.37, 18.6], [-2.06, 1.46, 18.6], [-4.12, 0.0, 20.05], [-2.06, 2.92, 20.05], [-4.12, 2.92, 20.05], [-2.06, 1.46, 21.51], [-2.06, 4.37, 21.51], [-4.11, 2.93, 22.96], [-2.06, 0.0, 22.99], [-4.12, -0.01, 22.97], [-2.17, 4.38, 24.61], [-2.09, 1.46, 24.5], [-4.15, 0.05, 25.74], [-1.8, 2.94, 26.12], [-4.47, 3.48, 26.98], [-3.1, 0.74, 27.96], [-14.43, 4.47, 7.21], [-16.49, 5.68, 8.22], [-14.43, 2.97, 8.46], [-16.49, 2.62, 8.37], [-14.43, 1.3, 9.66], [-14.43, 4.23, 10.03], [-0.0, 2.89, 11.34], [-14.43, 5.83, 11.3], [-0.0, 0.02, 11.29], [-14.43, 4.37, 12.77], [-14.43, 1.46, 12.77], [0.0, 0.0, 14.22], [-14.43, 2.92, 14.22], [0.0, 2.92, 14.22], [-14.43, 1.46, 15.68], [-14.43, 4.37, 15.68], [0.0, 2.92, 17.14], [-14.43, 0.0, 17.14], [0.0, 0.0, 17.14], [-14.43, 4.37, 18.6], [-14.43, 1.46, 18.6], [0.0, 0.0, 20.05], [-14.43, 2.92, 20.05], [0.0, 2.92, 20.05], [-14.43, 1.46, 21.51], [-14.43, 4.37, 21.51], [-16.48, 2.9, 22.94], [-14.4, 5.81, 22.95], [-16.49, 5.78, 23.01], [-14.24, 4.39, 24.47], [-14.36, 1.38, 24.47], [-16.44, 5.82, 25.71], [-14.33, 2.85, 25.99], [-16.32, 3.08, 25.6], [-14.79, 5.24, 27.74], [-2.95, 3.76, 40.84], [-2.02, 2.31, 38.6], [-1.07, 3.77, 37.34], [-2.89, 3.77, 36.06], [-1.92, 2.31, 33.83], [-2.93, 3.74, 31.54], [-1.07, 3.75, 30.33], [-1.95, 2.32, 28.96], [-5.7, 5.22, 40.84], [-4.77, 3.77, 38.6], [-3.82, 5.22, 37.34], [-5.64, 5.23, 36.06], [-4.67, 3.77, 33.83], [-5.64, 5.19, 31.59], [-3.87, 5.18, 30.28], [-4.79, 3.7, 28.91], [-2.95, 0.85, 40.84], [-2.02, 5.22, 38.6], [-1.07, 0.85, 37.34], [-2.89, 0.85, 36.06], [-1.92, 5.23, 33.83], [-2.91, 0.85, 31.56], [-1.09, 0.86, 30.28], [-2.02, 5.21, 29.1], [-5.7, 2.31, 40.84], [-4.77, 0.85, 38.6], [-3.82, 2.31, 37.34], [-5.64, 2.31, 36.06], [-4.67, 0.85, 33.83], [-5.65, 2.3, 31.56], [-3.83, 2.28, 30.22], [-4.9, 0.78, 29.13], [-8.45, 3.76, 40.84], [-7.51, 2.31, 38.6], [-6.57, 3.77, 37.34], [-8.39, 3.77, 36.06], [-7.42, 2.31, 33.83], [-8.39, 3.76, 31.59], [-6.6, 3.76, 30.27], [-7.5, 2.28, 29.03], [-11.2, 5.22, 40.84], [-10.26, 3.77, 38.6], [-9.32, 5.22, 37.34], [-11.13, 5.23, 36.06], [-10.17, 3.77, 33.83], [-11.14, 5.25, 31.62], [-9.37, 5.22, 30.35], [-10.33, 3.79, 29.01], [-8.45, 0.85, 40.84], [-7.51, 5.22, 38.6], [-6.57, 0.85, 37.34], [-8.39, 0.85, 36.06], [-7.42, 5.23, 33.83], [-8.4, 0.85, 31.62], [-6.68, 0.82, 30.36], [-7.63, 5.22, 29.01], [-11.2, 2.31, 40.84], [-10.26, 0.85, 38.6], [-9.32, 2.31, 37.34], [-11.13, 2.31, 36.06], [-10.17, 0.85, 33.83], [-11.13, 2.32, 31.62], [-9.33, 2.32, 30.3], [-10.26, 0.88, 29.11], [-13.94, 3.76, 40.84], [-13.01, 2.31, 38.6], [-12.07, 3.77, 37.34], [-13.88, 3.77, 36.06], [-12.92, 2.31, 33.83], [-13.9, 3.77, 31.62], [-12.09, 3.79, 30.39], [-12.98, 2.36, 29.08], [-0.2, 5.22, 40.84], [-15.76, 3.77, 38.6], [-14.82, 5.22, 37.34], [-0.14, 5.23, 36.06], [-15.67, 3.77, 33.83], [-0.18, 5.22, 31.6], [-14.85, 5.23, 30.4], [-15.75, 3.81, 29.07], [-13.94, 0.85, 40.84], [-13.01, 5.22, 38.6], [-12.07, 0.85, 37.34], [-13.88, 0.85, 36.06], [-12.92, 5.23, 33.83], [-13.89, 0.89, 31.62], [-12.09, 0.88, 30.34], [-13.09, 5.27, 29.11], [-0.2, 2.31, 40.84], [-15.76, 0.85, 38.6], [-14.82, 2.31, 37.34], [-0.14, 2.31, 36.06], [-15.67, 0.85, 33.83], [-0.17, 2.3, 31.59], [-14.82, 2.34, 30.32], [-15.71, 0.85, 29.1]], "largest_force_eV_per_A": 0.07}, "notes_on_the_results": {"known_limit": "An outer plane is only partly filled on BaSnO₃(110) (which keeps O of a plane of O₂). Such a face's bare levels may be far from a real surface's, and so may the line-up where the crystals hardly bond. The crystals have begun to react or mix, which the values include, where atoms have lost at least half of their shortest bonds to their own crystal and are bonded to the other: 6 O of BaSnO₃ (from Sn to Ta). Against measurements of liquid metals on crystals with a gap, this method's works of separation did worse than predicting no change. They are those of ideal, clean faces, and can be many times the measured ones, above all on diamond, SiC and nitrides.", "warnings": ["The Fermi level has reached r²SCAN's own conduction band, whose carriers hold it back, so the barriers are less sure. The edges are read just behind the relaxed atoms.", "A negative barrier's size isn't reliable, since the edges were corrected after the charge had settled, and the k-mesh misses the band's extremum. It means that there is little or no barrier, and that the other is about the gap.", "The joined cell has rearranged, moving an atom of O in BaSnO₃ by 2.5 Å, and another search could end elsewhere.", "Alone, the slab of BaSnO₃ has rearranged, moving an atom of O by 2.8 Å. Its bare levels are that slab's, and the work is measured against it."]}, "run_times": ["structure search with the learned potential PET-MAD and D3 (236 atoms): 552 s on 16 vCPUs (AMD EPYC).", "r²SCAN+rVV10 potentials and edges of a bulk crystal in our DFT code (5 atoms): 8 s on 16 vCPUs (AMD EPYC).", "HSE06 band edges of a bulk crystal in our DFT code (5 atoms): 6 s on 16 vCPUs (AMD EPYC).", "r²SCAN+rVV10 relaxation of a slab in our DFT code, 5 runs (96 to 236 atoms): 115 to 2,235 s each on 16 vCPUs (AMD EPYC, Intel Xeon).", "r²SCAN+rVV10 single point of a slab in our DFT code, 2 runs (236 atoms): 302 to 571 s each on 60 vCPUs (AMD EPYC).", "r²SCAN+rVV10 single point of a slab in our DFT code, 3 runs (96 to 140 atoms): 101 to 233 s each on 16 vCPUs (AMD EPYC, Intel Xeon)."]}